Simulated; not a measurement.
{"property": "segregation of a dopant, solute or vacancy to a planar fault", "host": "Pt", "host_structure": "fcc", "fault": "top of the slip by 1/6[1 1 -2] on (1 1 1)", "guest": "Rh on a site of Pt", "series": ["Guests on sites of Pt at the top of the slip by 1/6[1 1 -2] on (1 1 1) in fcc Pt"], "definition": "A segregation energy is that of the cell with the guest at a site, less that with it at the reference, 10.3 Å from the fault's middle. A negative one means that the fault binds the guest. The crystal has slipped by 0.88 of the vector, where its energy is highest, so a negative one lowers the barrier to slip.", "method": "r²SCAN, with plane waves and PAW, in a fixed periodic cell of 120 sites, in which the faults lie 23 Å apart and the guest 9.7 Å from its images. The learned potential PET-MAD, which knows no charge, relaxed 15 starts, with the guest or its neighbours pushed off each site. r²SCAN relaxed every atom, from each ideal site, keeping each start's symmetry, with each atomic plane's centre held sideways. The plane waves faded out smoothly about a cutoff of 570 eV, with Gaussian smearing of 0.2 eV, and energies are taken to zero width. It was relaxed on 4×4×1 k-points, and its energy is on 7×7×2. The DFT code's search for lower electronic states ran on each final structure, on the coarser mesh, and included magnetic ones. PBEsol and RPBE repeated the main sites as single points on r²SCAN's structures, at 360 and 360 eV. The structures were scaled by 0.994 for PBEsol and 1.013 for RPBE, which brings the pure host to that functional's own volume. There is no spin–orbit coupling, and no vibration or temperature. Neighbours are listed out to 3.40 Å, or to 1.22 times the nearest one's distance if that is more. The ideal sites, and any forms of the potential's, were relaxed both from a moment of 2 μB on the guest and from none.", "known_errors": "These segregation energies haven't been checked against measurements. Wider or longer cells, or denser k-meshes, moved the energies of ten substitutional solutes in nonmagnetic elemental metals by 0.005 eV (5%) on average, and at most by 0.02. Larger cells weren't tried in compounds. A search with three times the starts and no symmetry changed one of 13 cases drawn at random, none of them an interstitial, by over 0.01 eV. That was Ni in TiN, by 0.06, which can leave its site in several directions. A metal's expansion is an estimate, corrected by the finer mesh's stress and a guessed stiffness, and can differ by 0.05 Å from its relaxed structure's.", "doubts": ["Some of these results are doubtful; see the notes after them."], "segregation_energy_on_the_site_nearest_the_fault's_middle_eV": {"r2SCAN": 0.031, "PBEsol": 0.028, "RPBE": 0.025}, "agreement": "The methods agree on the sign. They span 0.006, or 21% of their mean size.", "lowest_site_near_the_fault": {"height_ang": -5.74, "segregation_energy_eV": {"r2SCAN": -0.02, "PBEsol": -0.017, "RPBE": -0.015}}, "sites": [{"height_ang": -1.17, "segregation_energy_eV": {"r2SCAN": 0.031, "PBEsol": 0.028, "RPBE": 0.025}, "r2SCAN": {"without_the_guest": {"neighbours_ang": "8 Pt at 2.787, 3 Pt at 2.806, 1 Pt at 2.950", "bader_charge_e": -0.01}, "neighbours_ang": "5 Pt at 2.768, 1 Pt at 2.771, 3 Pt at 2.778, 2 Pt at 2.784, 1 Pt at 2.926", "move_off_the_site_ang": 0.01, "bader_charge_e": 0.3, "moment_muB": 0.82, "segregation_on_the_coarser_mesh_eV": 0.039}}, {"height_ang": -3.47, "segregation_energy_eV": {"r2SCAN": -0.009, "PBEsol": 0.0, "RPBE": 0.0}, "r2SCAN": {"without_the_guest": {"neighbours_ang": "3 Pt at 2.782, 6 Pt at 2.787, 3 Pt at 2.806", "bader_charge_e": 0.01}, "neighbours_ang": "3 Pt at 2.761, 6 Pt at 2.772, 3 Pt at 2.783", "move_off_the_site_ang": 0.01, "bader_charge_e": 0.32, "moment_muB": 0.81, "segregation_on_the_coarser_mesh_eV": -0.009}}, {"height_ang": -5.74, "segregation_energy_eV": {"r2SCAN": -0.02, "PBEsol": -0.017, "RPBE": -0.015}, "r2SCAN": {"without_the_guest": {"neighbours_ang": "6 Pt at 2.784, 6 Pt at 2.787", "bader_charge_e": 0.0}, "neighbours_ang": "3 Pt at 2.759, 3 Pt at 2.765, 6 Pt at 2.771", "move_off_the_site_ang": 0.0, "bader_charge_e": 0.31, "moment_muB": 0.73, "segregation_on_the_coarser_mesh_eV": -0.024}}, {"height_ang": -8.01, "segregation_energy_eV": {"r2SCAN": -0.006}, "r2SCAN": {"without_the_guest": {"neighbours_ang": "12 Pt at 2.786", "bader_charge_e": 0.0}, "neighbours_ang": "6 Pt at 2.764, 6 Pt at 2.771", "move_off_the_site_ang": 0.0, "bader_charge_e": 0.3, "moment_muB": 0.68, "segregation_on_the_coarser_mesh_eV": -0.01}}, {"height_ang": -10.29, "role": "the reference", "stands_at_eV": 0.0, "r2SCAN": {"without_the_guest": {"neighbours_ang": "12 Pt at 2.787", "bader_charge_e": 0.0}, "neighbours_ang": "6 Pt at 2.766, 6 Pt at 2.771", "move_off_the_site_ang": 0.0, "bader_charge_e": 0.3, "moment_muB": 0.68}}], "change_in_the_fault's_energy_for_each_percent_of_those_sites_mJ_per_m2": {"about": "It's an estimate for dilute guests spread at random, with no segregation. One part sums the energies on the 6 atomic planes of Pt nearest the fault, and is uncertain by about 0.9, from the reference alone. The other is from the fault's own stress, as each per cent changes the lattice by −0.027%, taken as alike along all axes.", "r2SCAN": -1.1, "its_parts": {"from_the_sites": 0.1, "from_the_lattice": -1.2}}, "relaxation_volume_at_the_reference_from_the_cell's_pressure_r2SCAN_ang3": -1.2, "clean_fault_r2SCAN": {"energy_mJ_per_m2": 338, "expansion_along_the_normal_ang": 0.09, "volume_for_each_site_ang3": 15.37}, "perfect_crystal_r2SCAN": {"space_group": "Fm-3m (225)", "unstrained_cell_to_which_the_indices_refer": {"a_ang": 3.942, "b_ang": 3.942, "c_ang": 3.942, "alpha": 90.0, "beta": 90.0, "gamma": 90.0}, "bulk_modulus_at_fixed_shape_and_sites_GPa": 271}, "structures_r2SCAN": {"about": "The atoms are those nearest the guest, in Å from it, with z along the fault's normal.", "cell_ang": [[8.361, -4.827, 0.0], [0.0, 9.655, 0.0], [-0.167, 1.513, 22.847]], "at_a_height_of_-1.17_ang": ["Rh 0.000 0.000 0.000", "Pt -1.377 -2.399 -0.003", "Pt -2.766 0.006 -0.002", "Pt -1.374 2.404 0.000", "Pt 1.395 -2.393 -0.001", "Pt 1.234 -0.891 2.315", "Pt -0.154 1.514 2.316", "Pt -1.377 -0.795 -2.277", "Pt 1.394 2.403 0.004", "Pt 2.779 0.005 0.003", "Pt 0.010 1.603 -2.275", "Pt 1.394 -0.793 -2.276", "Pt -1.544 -0.892 2.320", "Pt 2.632 1.519 2.336", "Pt -2.783 1.617 -2.297", "Pt 0.009 -3.220 -2.298", "Pt 2.801 1.617 -2.295", "Pt -0.161 -3.311 2.333", "Pt -2.948 1.516 2.334", "Pt -0.157 -0.091 4.625", "Pt 1.234 3.931 2.335", "Pt 4.022 -0.897 2.334", "Pt -4.171 -2.409 -0.001", "Pt 0.013 -4.822 -0.002", "Pt -4.169 2.421 -0.002", "Pt -1.555 3.927 2.333", "Pt -2.773 -3.212 -2.298", "Pt 2.624 -3.311 2.332", "Pt -1.385 0.810 -4.555", "Pt 0.009 -1.605 -4.556"], "at_the_reference": ["Rh 0.000 0.000 0.000", "Pt 1.384 0.798 2.257", "Pt -1.384 0.798 2.257", "Pt 0.000 -1.599 2.256", "Pt 0.000 1.597 -2.258", "Pt 1.384 -0.800 -2.259", "Pt -1.384 -0.800 -2.258", "Pt 1.386 2.400 0.000", "Pt 2.771 -0.001 0.000", "Pt -1.386 2.399 0.000", "Pt -1.386 -2.401 0.000", "Pt 1.386 -2.401 0.000", "Pt -2.772 -0.001 0.000", "Pt 0.000 3.224 2.273", "Pt 2.792 1.611 -2.274", "Pt -2.792 -1.613 2.273", "Pt 2.792 -1.613 2.273", "Pt -2.792 1.611 -2.274", "Pt 0.000 -3.225 -2.274", "Pt 1.394 -0.806 4.537", "Pt 0.000 1.609 4.538", "Pt -1.394 -0.806 4.537", "Pt -1.394 0.804 -4.542", "Pt 1.394 0.804 -4.542", "Pt 0.000 -1.611 -4.542", "Pt 2.780 3.215 2.272", "Pt -1.395 4.015 -2.273", "Pt -4.175 0.799 2.272", "Pt -2.780 3.215 2.272", "Pt 4.175 -0.801 -2.273"]}, "notes_on_the_results": {"doubts": ["In PBEsol the largest moments at the main sites are 0, 0, 0 and 0 μB, unlike r²SCAN's, so its energies are of another magnetic state.", "In RPBE the largest moments at the main sites are 0, 0, 0 and 0 μB, unlike r²SCAN's, so its energies are of another magnetic state.", "r²SCAN magnetised the whole cell, though the host isn't a magnet."]}, "run_times": ["r²SCAN relaxation of the perfect crystal, in the DFT code (1 atoms): 16 s on 8 vCPUs (AMD EPYC).", "r²SCAN single points of the perfect crystal, in the DFT code (10 atoms): 279 s on 8 vCPUs (AMD EPYC).", "r²SCAN relaxations and single points along a slip, in the DFT code, 2 runs (10 atoms): 552 to 7,448 s each on 16 vCPUs (Intel Xeon, Intel Xeon 6975P-C).", "a search of a guest's sites and forms on the learned potential PET-MAD (120 atoms): 71 s on 16 vCPUs (AMD EPYC).", "r²SCAN runs of the wide cell without a guest, in the DFT code, 2 runs (120 atoms): 458 to 2,115 s each on 16 vCPUs (Intel Xeon, Intel Xeon 6975P-C).", "r²SCAN relaxation and single point of a guest at one site, in the DFT code, 10 runs (120 atoms): 125 to 211 s each on one H100.", "PBEsol search for the perfect crystal's volume, in the DFT code (1 atoms): 5 s on 8 vCPUs (AMD EPYC).", "PBEsol single points on r²SCAN's structures, in the DFT code, 4 runs (120 atoms): 36 to 39 s each on one H100.", "RPBE search for the perfect crystal's volume, in the DFT code (1 atoms): 5 s on 8 vCPUs (AMD EPYC).", "RPBE single points on r²SCAN's structures, in the DFT code, 4 runs (120 atoms): 41 to 49 s each on one H100."]}